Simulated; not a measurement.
{"film": "amorphous In–Zn oxide (In:Zn = 2:1)", "defect": "two H in an oxygen vacancy", "series": "Pairs of H in oxygen vacancies in amorphous In–Zn oxide (In:Zn = 2:1), from site to site", "method": "Plane-wave PAW DFT in our DFT code, at the one k-point (¼, ¼, ¼) and at the film's own fixed lattice. r²SCAN found the structures, with the middle of a smooth cutoff at 330 eV in the searches and then at 540 eV. HSE06, DD-PBE0 and HISS are single points at those structures, at 510 eV. DD-PBE0 has 1/ε∞ = 0.246 of exact exchange, by the film's calculated ε∞, and HISS is a double range-separated hybrid. An even number of electrons was relaxed without spin, and then tested for a lower magnetic state in r²SCAN, but in the hybrids only at saddles with a narrow gap. \"HSE06, relaxed\" is no single point, but has each structure converged again in HSE06. At each charge DFT relaxed starting structures about the site, and for a full shell that stayed there a learned potential proposed more. The lowest form at the site was taken, which needn't be the lowest in the cell. Where hops were searched, it then settled, step by step, into any lower minimum that it reaches with its electrons kept, either over less than 0.2 eV or, if that minimum is no hop away, by a way no higher than its lowest hop. Values are for the settled form unless they say otherwise. At charge 0 only forms with both H on metals were searched, and others may lie lower. At +2, which was searched less widely, the pair is H₂, or one H on metal with a hydroxyl near it. A hop moves an O or H by over 1.5 Å to another site, or changes what an H is bonded to. It keeps any trapped electrons at every minimum and saddle on its way, and in r²SCAN has a barrier back of at least 0.15 eV. Its barrier is r²SCAN's highest saddle over the start, with no zero-point energy or correction for images. Where it has several, those within 0.1 eV of that one were tested too, and some lower ones, as where its prefactor is large. Its rate adds the waiting time over any of them that lengthens the wait by a quarter or more in some method. An untested one may still be the slowest. A rate is along that one way, and counts no time in any minimum but the start. A hop's end may fall further. A single hop may be undone, so these aren't the activation energies of diffusion. Climbing-image nudged elastic bands (NEBs) ran towards the likeliest neighbouring minima. A saddle was sought at each hump, and any that converged was relaxed down both sides, until saddles, or NEBs with no hump, joined the two ends, or a few rounds had run. The lowest hops found are given, with each sort of end in turn. Rates are from harmonic transition-state theory with quantum modes and no thermal expansion, times Skodje and Truhlar's tunnelling factor for a parabolic barrier. A prefactor is one saddle's rate divided by exp(−barrier/kT), so it includes the zero-point energy, which the barrier leaves out. Every method's rate has r²SCAN's prefactor, in which any other mode within 15 cm⁻¹ of zero counts as 15. The modes are the whole cell's, at the lower cutoff. Structures and charges are r²SCAN's. In, Ga and Zn count as bonded to O within 2.65, 2.35 and 2.5 Å, and to H within 2.45, 2.2 and 2.25. A bond to O is broken or made if it passes that by 0.15 Å on both sides. Coordinates are in Å from the O, the vacant site, the H or the middle of two H.", "film's_making": "The film is modelled by 8 cubic, periodic and stoichiometric cells of 168 atoms, with no surface and no hydrogen of their own. A learned potential cooled each from a melt, at 30 K/ps from 1,900 to 700 K, at no pressure. Most compositions were cooled more slowly, but those like this one then tend to crystallise. r²SCAN relaxed the cells to zero pressure, though a cube keeps a shear stress of about 1 GPa, and aged them: it put a vacancy (neutral, and +2) or a proton at each O, or a hydride beside each metal atom, relaxed, undid that and relaxed again, and kept any form that was over 0.04 eV lower with no O–O or metal–metal bond. A wider search can still find lower ones. A sputtered or ALD film isn't made so, and its structure may differ.", "known_errors": "At 34 sites r²SCAN's search was repeated with twice the effort and another seed. Of their 50 lowest barriers, 37 stayed within 0.05 eV. The rest moved by a median of 24%, and three several-fold, mostly as the defect began in another form. At the full cutoff and with opposite finite differences, 12 hops' r²SCAN prefactors moved by 0.08 of a decade (root mean square; 20%), but the harmonic approximation itself wasn't tested. Converged again in cells eight times as large, in r²SCAN at the lower cutoff, 61 barriers moved by 0.10 eV (root mean square; 12% of their mean), and most where the defect rearranges the film widely. Nine more had saddles whose filled level lay over r²SCAN's conduction edge or within 0.3 eV of it, and at least four of those ionised. Even with their electrons kept at the defect, the nine fell by 25% on average (17% in HSE06 at those structures), and two by over 75%. At the same structures, 31 r²SCAN barriers differed in VASP by 0.05 eV (root mean square; 6%). Against the RPA at the same structures, 36 barriers of defects with H were on average 12% lower in r²SCAN, and 7 to 8% in HSE06 and DD-PBE0, while HISS's scattered by 12%. For 24 of bare vacancies, the root mean square difference was 5% in HSE06 and DD-PBE0, 10% in r²SCAN and 14% in HISS.", "lab_check": "We found no measured barrier or rate that is known to be this defect's, so these values are unchecked. Models of films' anneals and transistors' drift that were built on like calculations have missed their tests against measurements.", "cell": {"atoms": "In48 Zn24 O96", "side_Å": 13.05, "film's_density_g/cm³": 6.48}, "site": "cell 1, site 108 (In2Zn2), an O that was chosen at random, apart from its cell's others", "charges": [{"charge": "0", "start": {"vacant_O_site_in_the_perfect_film": {"its_metals_(and_how_many_O_each_has)": "Zn at 1.96 Å (4 O), Zn at 2.04 Å (4 O), In at 2.13 Å (5 O), In at 2.20 Å (5 O)", "Bader_charge_e": -1.29, "electron's_potential_energy_over_the_mean_at_O_eV": -0.21}, "hydrogen_is": "two H on metals", "hydrogen": [{"nearest_O_Å": 2.629, "its_metals": "Zn at 1.78 Å (3 O), In at 1.88 Å (4 O)", "other_H_Å": 2.545, "Bader_charge_e": -0.47}, {"nearest_O_Å": 2.696, "its_metals": "Zn at 1.71 Å (4 O), In at 1.87 Å (4 O)", "other_H_Å": 2.545, "Bader_charge_e": -0.47}]}, "search": "31 relaxations at neighbouring places, 14 NEBs and 20 saddles", "ionising": "It can give electrons to the conduction band, as it becomes H₂. In r²SCAN the lowest such way found has its top 1.22 eV over the start. That is only an upper bound, and has no rate, since the band lies well over its true edge at this k-point.", "hops": [{"hop": "H moves among the metals", "saddles_on_the_way": 2, "H_moves_Å": [1.29, 2.92], "film's_change": {"furthest_move": "O by 0.95 Å", "move_over_0.5_Å": "3 O, 1 In and 1 Zn", "bonds_broken": "4 In–O and 2 Zn–O", "bonds_made": "2 In–O and 2 Zn–O"}, "saddle": {"its_unstable_mode_moves_most": "H", "hydrogen": [{"nearest_O_Å": 2.679, "its_metals": "Zn at 1.79 Å (3 O), Zn at 1.86 Å (3 O), In at 2.35 Å (4 O)", "other_H_Å": 2.917, "Bader_charge_e": -0.5}, {"nearest_O_Å": 2.479, "its_metals": "Zn at 1.93 Å (3 O), In at 2.14 Å (5 O)", "other_H_Å": 2.917, "Bader_charge_e": -0.47}], "atoms_within_3.5_Å_of_the_moving_H_xyz": "H 0.00 0.00 0.00; Zn 0.39 1.10 1.54; In 0.10 -1.60 -1.41; Zn -0.37 -1.71 1.58; O 1.06 -2.21 0.38; O -1.13 0.00 2.27; O -1.94 1.97 -0.20; O 1.88 -0.61 -1.98; H 1.98 0.34 2.12; Zn -2.57 0.73 1.19; O -1.49 -0.67 -2.54; O 0.93 2.82 0.58; In 2.88 -1.27 -0.21; O 0.16 2.06 -2.45; In -1.87 1.45 -2.30; O -3.32 -0.74 0.12", "imaginary_wavenumber_cm⁻¹": 137}, "end": {"hydrogen_is": "two H on metals", "hydrogen": [{"nearest_O_Å": 2.681, "its_metals": "Zn at 1.73 Å (3 O), Zn at 1.79 Å (3 O)", "other_H_Å": 3.816, "Bader_charge_e": -0.48}, {"nearest_O_Å": 2.476, "its_metals": "Zn at 1.71 Å (4 O), In at 1.94 Å (5 O)", "other_H_Å": 3.816, "Bader_charge_e": -0.44}]}, "end_over_the_start_eV": {"r²SCAN": 0.56, "HSE06": 0.59, "DD-PBE0": 0.58, "HISS": 0.59, "HSE06, relaxed": 0.54}, "barrier_eV": {"r²SCAN": 0.83, "HSE06": 0.89, "DD-PBE0": 0.89, "HISS": 0.97, "HSE06, relaxed": 0.9}, "barrier's_range_across_methods": {"eV": 0.14, "percent_of_their_mean": 15}, "zero-point_change_eV": -0.07, "rates": {"100 °C": {"prefactor_THz": 52.0, "log10_of_the_rate_per_second": {"r²SCAN": 2.5, "HSE06": 1.7, "DD-PBE0": 1.8, "HISS": 0.6, "HSE06, relaxed": 1.6}, "range_in_decades": 1.8, "H's_rate_over_D's": 1.7}, "250 °C": {"prefactor_THz": 33.0, "log10_of_the_rate_per_second": {"r²SCAN": 5.5, "HSE06": 4.9, "DD-PBE0": 5.0, "HISS": 4.2, "HSE06, relaxed": 4.9}, "range_in_decades": 1.3, "H's_rate_over_D's": 1.4}, "400 °C": {"prefactor_THz": 26.0, "log10_of_the_rate_per_second": {"r²SCAN": 7.2, "HSE06": 6.7, "DD-PBE0": 6.8, "HISS": 6.1, "HSE06, relaxed": 6.7}, "range_in_decades": 1.0, "H's_rate_over_D's": 1.3}}}, {"hop": "H moves among the metals", "saddles_on_the_way": 2, "H_moves_Å": [3.88, 0.33], "film's_change": {"furthest_move": "O by 1.22 Å", "move_over_0.5_Å": "4 O and 1 Zn", "bonds_broken": "2 In–O and 2 Zn–O", "bonds_made": "2 In–O and 3 Zn–O"}, "saddle": {"its_unstable_mode_moves_most": "H", "hydrogen": [{"nearest_O_Å": 2.347, "its_metals": "Zn at 1.75 Å (3 O), Zn at 1.80 Å (5 O), In at 2.36 Å (5 O)", "other_H_Å": 2.942, "Bader_charge_e": -0.42}, {"nearest_O_Å": 2.747, "its_metals": "Zn at 1.74 Å (4 O), In at 1.87 Å (4 O)", "other_H_Å": 2.942, "Bader_charge_e": -0.47}], "atoms_within_3.5_Å_of_the_moving_H_xyz": "H 0.00 0.00 0.00; Zn 1.32 -1.15 0.03; Zn 0.81 1.46 0.67; O 1.44 -0.17 1.84; In -1.90 -1.36 0.31; O -0.41 2.20 -0.83; O -0.14 -2.29 -0.65; O -1.91 -0.42 -1.80; Zn -0.65 1.02 -2.49; H 0.77 0.07 -2.84; O -2.65 0.99 1.40; O 2.25 2.10 -0.83; O -0.52 2.68 1.95; O -1.34 -1.98 2.38; In -2.06 2.72 0.28", "imaginary_wavenumber_cm⁻¹": 235}, "end": {"hydrogen_is": "two H on metals", "hydrogen": [{"nearest_O_Å": 2.496, "its_metals": "In at 1.81 Å (5 O), In at 2.36 Å (4 O)", "other_H_Å": 4.487, "Bader_charge_e": -0.43}, {"nearest_O_Å": 2.745, "its_metals": "Zn at 1.76 Å (4 O), In at 1.89 Å (4 O)", "other_H_Å": 4.487, "Bader_charge_e": -0.47}]}, "end_over_the_start_eV": {"r²SCAN": 0.19, "HSE06": 0.16, "DD-PBE0": 0.16, "HISS": 0.17, "HSE06, relaxed": 0.15}, "barrier_eV": {"r²SCAN": 0.96, "HSE06": 1.01, "DD-PBE0": 1.01, "HISS": 1.1, "HSE06, relaxed": 0.99}, "barrier's_range_across_methods": {"eV": 0.14, "percent_of_their_mean": 13}, "zero-point_change_eV": -0.02, "rates": {"100 °C": {"prefactor_THz": 11.0, "log10_of_the_rate_per_second": {"r²SCAN": 0.1, "HSE06": -0.6, "DD-PBE0": -0.6, "HISS": -1.8, "HSE06, relaxed": -0.3}, "range_in_decades": 1.8, "H's_rate_over_D's": 1.3}, "250 °C": {"prefactor_THz": 9.9, "log10_of_the_rate_per_second": {"r²SCAN": 3.7, "HSE06": 3.3, "DD-PBE0": 3.3, "HISS": 2.4, "HSE06, relaxed": 3.5}, "range_in_decades": 1.3, "H's_rate_over_D's": 1.3}, "400 °C": {"prefactor_THz": 9.4, "log10_of_the_rate_per_second": {"r²SCAN": 5.8, "HSE06": 5.4, "DD-PBE0": 5.4, "HISS": 4.8, "HSE06, relaxed": 5.6}, "range_in_decades": 1.0, "H's_rate_over_D's": 1.3}}}]}], "note_on_the_runs": "A run of rough relaxations has up to four, with the time of all and the steps of the longest.", "run_times": ["rough r²SCAN relaxations of a search, in our DFT code, 8 runs (169 atoms): 234 to 412 s each on 8 vCPUs (AMD EPYC).", "rough r²SCAN bands, with their saddles and descents, in our DFT code, 14 runs (169 atoms): 92 to 1,665 s each on 8 vCPUs (AMD EPYC, Intel Xeon).", "r²SCAN saddle search and single point, in our DFT code, 3 runs (169 atoms): 255 to 808 s each on 8 vCPUs (AMD EPYC, Intel Xeon).", "single points in HSE06, DD-PBE0, HISS, with the search for lower states, in our DFT code, 4 runs (169 atoms): 44 to 99 s each on one H100.", "HSE06 saddle search and single point, in our DFT code, 2 runs (169 atoms): 34 to 44 s each on one H100.", "r²SCAN relaxation and single point, in our DFT code, 2 runs (169 atoms): 158 to 690 s each on 8 vCPUs (AMD EPYC, Intel Xeon).", "HSE06 relaxation and single point, in our DFT code, 2 runs (169 atoms): 24 to 33 s each on one H100.", "the whole cell's rough r²SCAN force constants, by finite differences, in our DFT code, 3 runs (169 atoms): 171 to 227 s each on one H100."]}